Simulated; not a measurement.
{"formula": "FrKH4", "space_group": "P1", "property": "band gap", "method": {"name": "HSE06, without phonons or spin–orbit coupling, but for the values that name the coupling", "program": "dft", "known_error": "In our tests on 150 semiconductors to which it gave 1 to 4 eV, HSE06 missed the measured gap by 0.3 eV on average, and was up to about 1 eV too narrow in ionic ones."}, "notes": ["HSE06's band edges were sought on its k-mesh, at points where the ground state's bands lie at or near their edges, and where its own levels pointed to a narrower gap. So a place that symmetry doesn't fix is usually taken from those bands, and is only rough.", "The change that spin–orbit coupling makes to the gap is from HSE06 made self-consistent with it.", "Coordinates of k are in the reciprocal axes of the conventional cell.", "The remaining notes are on the crystal's structure and ground state.", "Nearly all the compounds of Fr from which the hull is built are copies of like elements' compounds, so a missing competing phase is likelier than usual."], "structure": {"cell": {"a": 4.576, "b": 7.774, "c": 8.236, "alpha": 103.33, "beta": 106.79, "gamma": 90.54}, "sites": [["Fr", "1a", 0, 0, 0], ["Fr", "1a", 0.2639, 0.8383, 0.4881], ["K", "1a", 0.3374, 0.392, 0.5898], ["K", "1a", 0.5773, 0.4669, 0.1313], ["H", "1a", 0.1414, 0.3874, 0.2539], ["H", "1a", 0.2546, 0.6675, 0.8172], ["H", "1a", 0.4128, 0.6916, 0.8839], ["H", "1a", 0.4156, 0.1854, 0.8169], ["H", "1a", 0.6241, 0.8291, 0.2111], ["H", "1a", 0.6995, 0.0849, 0.351], ["H", "1a", 0.7324, 0.1822, 0.4012], ["H", "1a", 0.8401, 0.6115, 0.6233]], "relaxed_in": "r²SCAN", "starting_structure": "a guess, made by putting other elements into another crystal's structure, with its cell estimated from like compounds, by learned potentials and a fit to DFT's volumes"}, "values": {"band_gap_eV": 3.78, "gap_type": "indirect", "valence_top_at": "near k = (0.02, −0.26, 0.34)", "conduction_bottom_at": "near k = (0.48, 0.1, −0.3)", "least_direct_gap_eV": 3.86, "least_direct_gap_at": "zone-boundary point k = (0, 0, 0.5)", "band_gap_with_spin_orbit_eV": 3.73, "least_direct_gap_with_spin_orbit_eV": 3.85}, "ground_state": {"method": "r²SCAN", "program": "dft", "energy_above_hull_meV_per_atom": 47, "band_gap_eV": 3.21, "band_gap_with_spin_orbit_eV": 3.17, "magnetic_order": "none"}, "run_times": {"this_property": ["HSE06 single point with band energies, 2 runs (12 atoms): 15 s (16 k-points, bands at 4 k-points) and 19 s (20 k-points, bands at 11 k-points) on 16 vCPUs (Intel Xeon).", "HSE06+SOC single point with band energies (12 atoms, 16 k-points, bands at 4 k-points): 10 min on 32 vCPUs (Intel Xeon).", "Together these used 5.5 vCPU-hours."]}}